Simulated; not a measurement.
{"material": "P6/mmm ThNi₂(10-10) on P4₂/mnm SnO₂(100)", "family": "metals on semiconductors and insulators", "design": {"substrate": "SnO2", "film": "ThNi2", "fit": 1}, "method": "One abrupt interface between two stoichiometric slabs in vacuum, at 0 K, with the film strained to the substrate. Indices are on the axes of each space group's standard setting. Each crystal was relaxed beforehand in r²SCAN+rVV10 in VASP. The learned potential PET-MAD ranked its faces and endings, and with D3 chose the arrangement, and but for magnetic metals and some other magnets set the film's thinning and inner displacements and each slab's far face, which DFT holds as they are. r²SCAN+rVV10 in our DFT code (PAW, 480 eV, dipole correction) relaxed up to 6 Å on each side of the interface, and the same atoms of each slab alone, for up to three pairs of endings. The values are those of the pair with the highest work of separation less the cost of its two cuts, which is the potential's less what the bare slabs gain in DFT. Band edges are those of the unstrained bulk crystals in HSE06, plus any spin–orbit shift from r²SCAN in VASP, lined up by the atoms' potentials in each slab's middle, and followed to the interface along any field there.", "check_against_measurements": {"summary": "The barriers were compared with published measurements on 249 pairs, whatever face was measured and with a pair's two barriers related by its measured gap, and were 0.45 eV off for electrons and 0.53 for holes (root mean square), with the largest misses on wide gaps. Their differences between two substrates under one metal beat predicting none, though for electrons only narrowly without the gaps of over 5 eV, but those between two metals on one substrate didn't: they were 0.44 eV off against 0.38, though 70% of those measured at 0.2 eV or more had the right sign. The works were compared with those of 62 pairs, mostly from liquid drops on ceramics or glass and then raised by 28% (the median by which the solid metals' calculated surface energies exceed their liquids' measured surface tensions), and were 0.76 J/m² too high on average, most of all on nitrides, SiC and diamond, and their differences were worse than predicting none (1.04 against 0.54 J/m²). The dipole is unchecked. Where two metals' barriers were calculated to differ by 0.65 eV or more, the measured difference was typically a third of that, so a ranking of metals is the calculation's, and may not hold in real contacts. The 25 electron barriers that were calculated at 0.6 eV or less, with 1.5 eV or more for holes, were 0.5 eV too low on average. About a fifth of the library was added after this comparison: most of its magnets, ordered alloys and semimetals, every crystal of over 24 atoms, and those with Pr, Nd or a noble gas. Eleven electron barriers with those metals, seven of them Cr's, were then 0.77 eV off, or 0.43 without Cr on BN, which was 2.2 eV too low. Three more were stopped unfinished.", "properties": {"electron barrier": {"bar": "missed, with an error in a change of substrate of 0.63 eV, against a bar of 0.40 and 1.31 for predicting no change", "least_change_taken_as_resolved": "0.65 eV"}, "hole barrier": {"bar": "missed, with an error in a change of substrate of 0.80 eV, against a bar of 0.40 and 1.71 for predicting no change", "least_change_taken_as_resolved": "0.8 eV"}}, "failed": {"a barrier's change between two metals on one substrate": "an error of 0.44 eV, against a bar of 0.40 and 0.38 for predicting no change", "work of separation": "an error in a change of 1.04 J/m², against a bar of 0.45 and 0.54 for predicting no change"}}, "known_limit": "Against measurements of liquid metals on crystals with a gap, this method's works of separation did worse than predicting no change. They are those of ideal, clean faces, and can be many times the measured ones, above all on diamond, SiC and nitrides.", "warnings": ["Nothing tests how far the two crystals would react in time, or whether this interface could be grown. Other faces, endings or oxygen contents can give very different values."], "caution": "Some of these results are doubtful; see the notes after them.", "substrate": {"formula": "SnO2", "space_group": "P4_2/mnm", "lattice_lengths_A": [4.752, 4.752, 3.205], "face": "(100)", "cells_in_the_ending": 1, "outer_planes_before_relaxing": "O, Sn at 0.9 Å, O at 1.8 Å, O at 2.4 Å", "on_the_relaxed_bare_face": "each element's outermost atom lies at a depth of 0.0 Å for O and 1.0 Å for Sn", "hse06_gap_eV": 2.85, "r2scan_rvv10_gap_without_spin_orbit_coupling_eV": 1.75, "spin_orbit_coupling_included": true, "bare_ionisation_energy_eV": 9.29, "bare_electron_affinity_eV": 6.43}, "film": {"formula": "ThNi2", "space_group": "P6/mmm", "lattice_lengths_A": [4.066, 4.066, 3.759], "face": "(10-10)", "cells_in_the_ending": 1, "outer_planes_before_relaxing": "Ni, Th at 1.2 Å, Ni at 2.3 Å", "on_the_relaxed_bare_face": "each element's outermost atom lies at a depth of 0.0 Å for Ni and 1.1 Å for Th", "note": "The lattice lengths are the unstrained crystal's, and the bare levels the strained film's.", "bare_work_function_eV": 4.32}, "fit": "4 cells of ThNi₂(10-10) on 4 of SnO₂(100), with [1-213] along [01-1], in 60.9 Å² and 144 atoms; the film is strained by +4.3% and −4.4% in the plane and −0.5% along its normal", "values": {"electron_barrier_eV": -0.52, "hole_barrier_eV": 3.37, "work_of_separation_J_per_m2": 3.97, "shortest_distance_across_A": 1.82, "interface_dipole_eV": -1.59}, "standard_errors": {"electron_barrier_eV": 0.52, "hole_barrier_eV": 0.52, "interface_dipole_eV": 0.52}, "definitions": {"electron_barrier_eV": "The substrate's conduction edge less the Fermi level.", "hole_barrier_eV": "The Fermi level less the substrate's valence edge.", "work_of_separation_J_per_m2": "The energy to part the interface into two relaxed slabs, with the film still strained.", "shortest_distance_across_A": "The shortest distance between an atom of the substrate and one of the film.", "interface_dipole_eV": "How far joining raises the film's levels against the substrate's, from where a common vacuum level puts them.", "standard_errors": "Rough allowances for tied endings, a field in a slab, charge in r²SCAN's bands or a semimetal's gap on the k-mesh. They aren't statistical, and leave out the method's own error."}, "search": ["the learned potential PET-MAD, with D3's dispersion, relaxed 30 placings of 3 pairs of endings, and has a work of separation of 3.96 J/m² for this one", "SnO₂ ends, before relaxing and in one cell of its face, in O, Sn at 0.9 Å, O at 1.8 Å, O at 2.4 Å", "ThNi₂ ends, before relaxing and in one cell of its face, in Ni, Th at 1.2 Å, Ni at 2.3 Å"], "other_endings": ["in the same DFT with ThNi₂ ending in Th, Ni at 1.2 Å, Ni at 2.3 Å, which ranks 0.38 J/m² behind: electron barrier −0.58 eV, hole barrier 3.44 eV, dipole −2.95 eV and work of separation 3.76 J/m², with a bare work function of 2.90 eV for ThNi₂ and Ni–O nearest across (its joined cell's furthest atom, of O, moved 2.61 Å; less sure, for charge in r²SCAN's own bands, a negative barrier, a rearranged joined cell and the start of a reaction or of mixing)"], "bonding": "shortest distance across 1.82 Å (Ni–O, the film's atom first); contacts within 1.17 times their covalent radii and 0.7 Å of both atoms' shortest: Ni–O 8.2 per nm² at 1.82–2.08 Å, Th–O 13.1 per nm² at 2.21–2.40 Å, Ni–Sn 6.6 per nm² at 2.50–2.62 Å", "structure": {"cell_A": [[3.205, 4.752, 0.0], [-9.614, 4.752, 0.0], [0.0, 0.0, 46.08]], "symbols": "O Sn O O Sn O O Sn O O Sn O O Sn O O Sn O O Sn O O Sn O O Sn O O Sn O O Sn O O Sn O O Sn O O Sn O O Sn O O Sn O O Sn O O Sn O O Sn O O Sn O O Sn O O Sn O O Sn O O Sn O O Sn O O Sn O O Sn O O Sn O O Sn O O Sn O O Sn O O Sn O Ni Th Ni Ni Th Ni Ni Th Ni Ni Th Ni Ni Th Ni Ni Th Ni Ni Th Ni Ni Th Ni Ni Th Ni Ni Th Ni Ni Th Ni Ni Th Ni Ni Th Ni Ni Th Ni Ni Th Ni Ni Th Ni", "substrate_atoms": 96, "positions_from_the_learned_potential_A": [[-6.41, 6.48, 6.78], [-4.81, 7.07, 7.81], [-6.41, 8.18, 8.67], [-4.81, 5.72, 9.33], [-6.41, 4.76, 10.21], [-4.81, 8.57, 11.12], [-6.41, 6.2, 11.67], [-4.81, 7.13, 12.59], [-6.41, 8.05, 13.51], [-4.81, 5.68, 14.04], [-6.41, 4.75, 14.96], [-4.81, 8.58, 15.89], [-6.41, 6.2, 16.41], [-4.81, 7.13, 17.34], [-6.41, 8.05, 18.26], [-4.81, 5.68, 18.79], [-6.41, 4.75, 19.71], [-4.81, 8.62, 20.7], [-6.4, 6.21, 21.19], [-4.81, 7.13, 22.1], [-6.41, 7.96, 23.13], [-4.79, 5.63, 23.58], [-6.43, 4.78, 24.45], [-4.83, 6.78, 26.45], [-3.21, 6.48, 6.78], [-1.6, 7.07, 7.81], [-6.41, 3.43, 8.67], [-1.6, 5.72, 9.33], [-3.21, 4.76, 10.21], [-4.81, 3.82, 11.12], [-3.2, 6.2, 11.67], [-1.6, 7.13, 12.59], [-6.41, 3.3, 13.51], [-1.6, 5.68, 14.04], [-3.2, 4.75, 14.96], [-4.81, 3.83, 15.89], [-3.2, 6.2, 16.41], [-1.6, 7.13, 17.34], [-6.41, 3.3, 18.26], [-1.6, 5.68, 18.79], [-3.2, 4.75, 19.71], [-4.81, 3.88, 20.69], [-3.21, 6.22, 21.19], [-4.8, 2.39, 22.06], [-6.4, 3.22, 23.12], [-1.54, 5.67, 23.48], [-3.12, 4.79, 24.43], [-4.56, 3.0, 26.46], [-0.0, 1.73, 6.78], [-8.01, 7.07, 7.81], [0.0, 3.43, 8.67], [-8.01, 5.72, 9.33], [-0.0, 0.01, 10.21], [1.6, 3.82, 11.12], [0.0, 1.45, 11.67], [1.6, 2.38, 12.59], [-0.0, 3.3, 13.51], [-8.01, 5.68, 14.04], [0.0, 0.0, 14.96], [1.6, 3.83, 15.89], [0.0, 1.45, 16.41], [1.6, 2.38, 17.34], [-0.0, 3.3, 18.26], [-8.01, 5.68, 18.79], [0.0, 0.0, 19.71], [1.6, 3.87, 20.7], [-0.01, 1.46, 21.17], [-8.01, 7.12, 22.07], [-0.0, 3.19, 23.1], [-8.04, 5.63, 23.49], [-0.02, 0.02, 24.48], [-7.69, 7.37, 26.72], [-3.21, 1.73, 6.78], [-1.6, 2.32, 7.81], [-3.2, 3.43, 8.67], [-1.6, 0.97, 9.33], [-0.0, 4.76, 10.21], [-1.6, 3.82, 11.12], [0.0, 6.2, 11.67], [-1.6, 2.38, 12.59], [-3.2, 3.3, 13.51], [-1.6, 0.92, 14.04], [0.0, 4.75, 14.96], [-1.6, 3.83, 15.89], [0.0, 6.2, 16.41], [-1.6, 2.38, 17.34], [-3.2, 3.3, 18.26], [-1.6, 0.92, 18.79], [0.0, 4.75, 19.71], [-1.6, 3.87, 20.69], [-0.0, 6.23, 21.14], [-1.61, 2.36, 22.07], [-3.2, 3.27, 23.07], [-1.66, 0.89, 23.54], [-0.03, 4.69, 24.47], [-1.82, 1.67, 26.66], [-4.83, 2.84, 39.3], [-2.96, 5.3, 38.25], [-5.2, 6.53, 37.07], [-3.2, 7.14, 35.97], [-0.77, 5.96, 34.74], [-3.15, 7.16, 33.61], [-4.35, 3.0, 32.48], [-2.72, 5.44, 31.23], [-5.11, 6.52, 30.1], [-3.11, 7.42, 29.09], [-4.48, 4.9, 27.61], [-3.15, 7.47, 26.55], [-0.03, 0.46, 39.3], [1.85, 2.93, 38.25], [-0.39, 4.16, 37.07], [1.61, 4.77, 35.97], [-5.58, 8.34, 34.74], [1.66, 4.79, 33.61], [-9.16, 5.38, 32.48], [-7.54, 7.72, 31.32], [-0.37, 4.12, 30.17], [1.62, 4.69, 29.14], [0.02, 2.26, 27.79], [1.58, 4.53, 26.49], [-5.64, 6.4, 39.3], [-6.97, 4.12, 38.25], [-9.2, 5.35, 37.07], [-7.2, 5.95, 35.97], [-4.78, 4.77, 34.74], [-7.15, 5.98, 33.61], [-5.15, 6.57, 32.48], [-6.75, 4.16, 31.35], [-9.18, 5.38, 30.15], [-7.06, 5.61, 29.12], [-5.82, 8.16, 27.86], [-7.25, 5.28, 26.76], [-0.83, 4.02, 39.3], [-2.16, 1.74, 38.25], [-4.4, 2.97, 37.07], [-2.4, 3.58, 35.97], [0.03, 2.4, 34.74], [-2.35, 3.6, 33.61], [-0.35, 4.19, 32.48], [-1.98, 1.82, 31.31], [-4.18, 3.13, 30.1], [-2.24, 3.78, 28.84], [-0.56, 6.14, 27.79], [-1.67, 4.15, 26.42]], "relaxed_positions_A": [[-6.41, 6.48, 6.78], [-4.81, 7.07, 7.81], [-6.41, 8.18, 8.67], [-4.81, 5.72, 9.33], [-6.41, 4.76, 10.21], [-4.81, 8.57, 11.12], [-6.41, 6.2, 11.67], [-4.81, 7.13, 12.59], [-6.41, 8.05, 13.51], [-4.81, 5.68, 14.04], [-6.41, 4.75, 14.96], [-4.81, 8.58, 15.89], [-6.41, 6.2, 16.41], [-4.81, 7.13, 17.34], [-6.41, 8.05, 18.26], [-4.81, 5.68, 18.79], [-6.41, 4.75, 19.71], [-4.81, 8.6, 20.67], [-6.4, 6.21, 21.17], [-4.8, 7.12, 22.09], [-6.42, 7.98, 23.09], [-4.79, 5.65, 23.55], [-6.43, 4.8, 24.48], [-4.81, 6.74, 26.48], [-3.21, 6.48, 6.78], [-1.6, 7.07, 7.81], [-6.41, 3.43, 8.67], [-1.6, 5.72, 9.33], [-3.21, 4.76, 10.21], [-4.81, 3.82, 11.12], [-3.2, 6.2, 11.67], [-1.6, 7.13, 12.59], [-6.41, 3.3, 13.51], [-1.6, 5.68, 14.04], [-3.2, 4.75, 14.96], [-4.81, 3.83, 15.89], [-3.2, 6.2, 16.41], [-1.6, 7.13, 17.34], [-6.41, 3.3, 18.26], [-1.6, 5.68, 18.79], [-3.2, 4.75, 19.71], [-4.81, 3.86, 20.66], [-3.2, 6.22, 21.17], [-4.8, 2.39, 22.08], [-6.41, 3.27, 23.09], [-1.56, 5.7, 23.52], [-3.14, 4.79, 24.48], [-4.55, 2.98, 26.49], [-0.0, 1.73, 6.78], [-8.01, 7.07, 7.81], [0.0, 3.43, 8.67], [-8.01, 5.72, 9.33], [-0.0, 0.01, 10.21], [1.6, 3.82, 11.12], [0.0, 1.45, 11.67], [1.6, 2.38, 12.59], [0.0, 3.3, 13.51], [-8.01, 5.68, 14.04], [0.0, 0.0, 14.96], [1.6, 3.83, 15.89], [0.0, 1.45, 16.41], [1.6, 2.38, 17.34], [0.0, 3.3, 18.26], [-8.01, 5.68, 18.79], [0.0, 0.0, 19.71], [1.6, 3.85, 20.67], [-0.01, 1.46, 21.16], [-8.02, 7.11, 22.06], [-0.01, 3.22, 23.07], [-8.05, 5.64, 23.5], [-0.03, 0.01, 24.48], [-7.69, 7.36, 26.71], [-3.21, 1.73, 6.78], [-1.6, 2.32, 7.81], [-3.2, 3.43, 8.67], [-1.6, 0.97, 9.33], [-0.0, 4.76, 10.21], [-1.6, 3.82, 11.12], [0.0, 6.2, 11.67], [-1.6, 2.38, 12.59], [-3.2, 3.3, 13.51], [-1.6, 0.92, 14.04], [0.0, 4.75, 14.96], [-1.6, 3.83, 15.89], [0.0, 6.2, 16.41], [-1.6, 2.38, 17.34], [-3.2, 3.3, 18.26], [-1.6, 0.92, 18.79], [0.0, 4.75, 19.71], [-1.6, 3.85, 20.66], [-0.01, 6.22, 21.14], [-1.62, 2.36, 22.07], [-3.2, 3.3, 23.04], [-1.66, 0.9, 23.54], [-0.04, 4.69, 24.5], [-1.79, 1.65, 26.61], [-4.81, 2.83, 39.39], [-2.93, 5.3, 38.34], [-5.17, 6.53, 37.16], [-3.17, 7.14, 36.05], [-0.75, 5.96, 34.83], [-3.12, 7.16, 33.7], [-4.32, 3.0, 32.56], [-2.68, 5.42, 31.32], [-5.11, 6.53, 30.2], [-3.07, 7.35, 29.19], [-4.49, 4.87, 27.71], [-3.14, 7.46, 26.65], [0.0, 0.45, 39.39], [1.87, 2.92, 38.34], [-0.36, 4.15, 37.16], [1.64, 4.76, 36.05], [-5.55, 8.33, 34.83], [1.69, 4.78, 33.7], [-9.13, 5.37, 32.56], [-7.53, 7.72, 31.38], [-0.35, 4.08, 30.24], [1.62, 4.69, 29.2], [0.01, 2.27, 27.8], [1.62, 4.51, 26.54], [-5.61, 6.39, 39.39], [-6.94, 4.11, 38.34], [-9.18, 5.34, 37.16], [-7.18, 5.95, 36.05], [-4.75, 4.77, 34.83], [-7.13, 5.97, 33.7], [-5.13, 6.56, 32.56], [-6.72, 4.16, 31.38], [-9.19, 5.38, 30.22], [-7.07, 5.67, 29.18], [-5.76, 8.17, 27.89], [-7.21, 5.34, 26.8], [-0.8, 4.02, 39.39], [-2.13, 1.73, 38.34], [-4.37, 2.96, 37.16], [-2.37, 3.57, 36.05], [0.06, 2.39, 34.83], [-2.32, 3.59, 33.7], [-0.32, 4.19, 32.56], [-1.93, 1.81, 31.38], [-4.16, 3.12, 30.2], [-2.25, 3.77, 28.92], [-0.54, 6.13, 27.81], [-1.67, 4.15, 26.48]], "largest_force_eV_per_A": 0.031}, "notes_on_the_results": {"warnings": ["The Fermi level has reached r²SCAN's own conduction band, whose carriers hold it back, so the barriers are less sure. The edges are read just behind the relaxed atoms.", "A negative barrier's size isn't reliable, since the edges were corrected after the charge had settled, and the k-mesh misses the band's extremum. It means that there is little or no barrier, and that the other is about the gap.", "The joined cell has rearranged, moving an atom of O in SnO₂ by 2.5 Å, and another search could end elsewhere.", "The crystals have begun to react or mix, and the values include that. These atoms have lost at least half of their shortest bonds to their own crystal, and are bonded to the other: 4 O of SnO₂ (from Sn to Ni)."]}, "run_times": ["structure search with the learned potential PET-MAD and D3 (144 atoms): 648 s on 16 vCPUs (AMD EPYC).", "r²SCAN+rVV10 potentials and edges of a bulk crystal in our DFT code (6 atoms): 6 s on 16 vCPUs (Intel Xeon).", "HSE06 band edges of a bulk crystal in our DFT code (6 atoms): 5 s on 16 vCPUs (AMD EPYC).", "r²SCAN+rVV10 relaxation of a slab in our DFT code, 5 runs (48 to 144 atoms): 68 to 919 s each on 16 vCPUs (AMD EPYC, Intel Xeon).", "r²SCAN+rVV10 single point of a slab in our DFT code, 2 runs (144 atoms): 283 to 678 s each on 60 vCPUs (Intel Xeon).", "r²SCAN+rVV10 single point of a slab in our DFT code, 3 runs (48 to 96 atoms): 81 to 98 s each on 16 vCPUs (AMD EPYC)."]}